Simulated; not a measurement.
{"formula": "FrMnTe2", "space_group": "C2/c", "property": "magnetic ground state among collinear orders", "method": {"name": "r²SCAN+rVV10", "program": "dft", "known_error": "On metals of V to Ni other than oxides and halides in our tests, it told rightly whether a magnet has a net moment or is an antiferromagnet in 82 of 96, made strong magnets' net moments 14% too large on average, and gave moments to 13 of 22 that have no magnetic order."}, "notes": ["The moments are spins alone, and a site's is that within a sphere whose radius is about 0.4 of its atom's shortest bond.", "The values with spin–orbit coupling rest on a further run, with no atom moved and the spins started along c. All the others leave it out.", "The polarisation is averaged over about 0.1 eV.", "Nearly all the compounds of Fr from which the hull is built are copies of like elements' compounds, so a missing competing phase is likelier than usual.", "r²SCAN+rVV10 can give a metal moments that are too large, or that the real one lacks, and can choose the wrong order."], "caution": "Some of these results are doubtful; see the notes after them.", "structure": {"cell": {"a": 7.541, "b": 13.583, "c": 6.804, "beta": 116.92}, "sites": [["Fr", "4e", 0, 0.1354, 0.25], ["Mn", "4e", 0, 0.4999, 0.25], ["Te", "8f", 0.1801, 0.3809, 0.088]], "relaxed_in": "r²SCAN+rVV10", "starting_structure": "a guess, made by putting other elements into a known structure and scaling its cell"}, "values": {"magnetic_order": "ferromagnetic", "kind_of_order_is_decided_in_this_method": true, "net_moment_μB_per_formula_unit": 4.0, "magnetisation_T": 0.3, "site_moments_μB": {"Mn": 3.98, "Te": -0.1}, "spin_polarisation_at_fermi_level_percent": 100, "whole_band_gap_of_the_insulating_spin_eV": 1.82, "with_spin_orbit": {"sizes_of_spin_moments_μB": {"Mn": 3.99}, "net_spin_moment_μB_per_formula_unit": 4.02}, "without_it_on_the_same_k_points": {"sizes_of_spin_moments_μB": {"Mn": 3.99}, "net_spin_moment_μB_per_formula_unit": 4.0}, "list_of_orders": [{"order": "parallel spins", "energy_meV_per_magnetic_atom": 0}, {"order": "spins opposed in none of the Mn–Mn pairs at 3.41 Å, none at 6.70 Å and half at 7.77 Å", "energy_meV_per_magnetic_atom": 26}, {"order": "spins opposed in none of the Mn–Mn pairs at 3.41 Å, all at 6.70 Å and half at 7.77 Å", "energy_meV_per_magnetic_atom": 47}, {"order": "spins opposed in all of the Mn–Mn pairs at 3.41 Å, none at 6.70 Å and half at 7.77 Å", "energy_meV_per_magnetic_atom": 55}]}, "ground_state": {"method": "r²SCAN+rVV10", "program": "dft", "energy_above_hull_meV_per_atom": 103}, "notes_on_the_results": {"notes": ["By their coarse meshes of k-points, the list's energies can be several meV off.", "The crystal's relaxation moved far from the starting structure.", "Another structure of this formula, one built by analogy with a form of CsMnTe₂, in space group C2/m, lies 52 meV per atom below the crystal.", "This is the lowest state found from 17 collinear starts. The list's distances and energies, per Mn, are from rougher runs with fewer k-points, on the structure relaxed from parallel spins. With the two compared states relaxed and with the full k-points, the best other state (spins opposed in all of the pairs at 3.41 Å, none at 6.70 Å and half at 7.77 Å) lies 4.1 meV per Mn higher. The list leaves out further states, from +57 up.", "The best other state, which lay at +55 meV per Mn in the rougher runs, has relaxed into a structure that differs from the ground state's by a strain of up to 3.9% and shifts of up to 0.20 Å. A start with parallel spins that is relaxed from there reaches no clearly lower form.", "It is a half-metal, with its gap in the minority spin."]}}